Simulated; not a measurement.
{"material": "P4₁2₁2 TeO₂(101) on Fm-3m GeTe(100)", "family": "junctions of semiconductors and insulators", "design": {"substrate": "GeTe Fm-3m", "film": "TeO2", "fit": 1}, "method": "One abrupt interface between two stoichiometric slabs in vacuum, at 0 K, with the film strained to the substrate. Indices are on the axes of each space group's standard setting. Each crystal was relaxed beforehand in r²SCAN+rVV10 in VASP. The learned potential PET-MAD ranked its faces and endings, and with D3 chose the arrangement, and but for magnetic metals and some other magnets set the film's thinning and inner displacements and each slab's far face, which DFT holds as they are. r²SCAN+rVV10 in our DFT code (PAW, 480 eV, dipole correction) relaxed up to 6 Å on each side of the interface, and the same atoms of each slab alone, for up to three pairs of endings. The values are those of the pair with the highest work of separation less the cost of its two cuts, which is the potential's less what the bare slabs gain in DFT. Band edges are those of the unstrained bulk crystals in HSE06, plus any spin–orbit shift from r²SCAN in VASP, lined up by the atoms' potentials in each slab's middle, and followed to the interface along any field there.", "check_against_measurements": {"summary": "The valence offsets were compared with published measurements on 103 pairs, whatever face was measured, and the conduction offsets on 40, many of them derived from measured gaps. They were 0.91 and 0.93 eV off (root mean square). Half of the valence offsets were within 0.38 eV, but 19 missed by over 1 eV, and the worst by 3.9 eV. Sorted afterwards, those with a face that is said to be made neutral by a partly filled plane, or with a warning of a field, did no better than predicting no change, and those with a gap of over 6 eV were about 1.2 eV off. The work and the dipole are unchecked. About a fifth of the library was added after this comparison: most of its magnets, ordered alloys and semimetals, every crystal of over 24 atoms, and those with Pr, Nd or a noble gas.", "properties": {"valence offset": {"bar": "missed, with a mean error in a change of 0.92 eV, against a bar of 0.35 and 1.76 for predicting no change", "least_change_taken_as_resolved": "0.95 eV"}, "conduction offset": {"bar": "missed, with a mean error in a change of 0.70 eV, against a bar of 0.35 and 1.42 for predicting no change", "least_change_taken_as_resolved": "0.95 eV"}}}, "known_limit": "Our DFT code often warns that a k-mesh, which is shifted off Γ, lacks the crystal's symmetry. For 107 bulk crystals with that warning, the HSE06 gaps were within 0.1 eV of VASP's. Its effect on the slabs is untested.", "warnings": ["Spin–orbit coupling may close or invert GeTe's gap, which these edges don't allow for, so they may be out by a few tenths of an eV.", "Nothing tests how far the two crystals would react in time, or whether this interface could be grown. Other faces, endings or oxygen contents can give very different values."], "caution": "Some of these results are doubtful; see the notes after them.", "substrate": {"formula": "GeTe", "space_group": "Fm-3m", "lattice_lengths_A": [5.945, 5.945, 5.945], "face": "(100)", "cells_in_the_ending": 1, "outer_planes_before_relaxing": "GeTe, GeTe at 3.0 Å", "on_the_relaxed_bare_face": "each element's outermost atom lies at a depth of 0.0 Å for Te and 0.2 Å for Ge", "hse06_gap_eV": 0.28, "r2scan_rvv10_gap_without_spin_orbit_coupling_eV": 0.12, "spin_orbit_coupling_included": true, "bare_ionisation_energy_eV": 4.33, "bare_electron_affinity_eV": 4.04}, "film": {"formula": "TeO2", "space_group": "P4_12_12", "lattice_lengths_A": [4.776, 4.776, 7.6], "face": "(101)", "cells_in_the_ending": 1, "outer_planes_before_relaxing": "TeO₂, TeO at 0.9 Å, O at 1.2 Å, TeO at 1.7 Å", "on_the_relaxed_bare_face": "each element's outermost atom lies at a depth of 0.0 Å for O and 0.1 Å for Te", "note": "The lattice lengths are the unstrained crystal's, and the bare levels the strained film's.", "hse06_gap_eV": 4.13, "r2scan_rvv10_gap_without_spin_orbit_coupling_eV": 3.46, "spin_orbit_coupling_included": true, "bare_ionisation_energy_eV": 6.92, "bare_electron_affinity_eV": 2.8}, "fit": "2 cells of TeO₂(101) on 5 of GeTe(100), with [010] along [01-3], in 88.3 Å² and 200 atoms; the film is strained by +4.7% and −1.6% in the plane and −0.5% along its normal", "values": {"valence_offset_eV": -3.11, "conduction_offset_eV": 0.73, "work_of_separation_J_per_m2": 0.42, "shortest_distance_across_A": 1.93, "interface_dipole_eV": -0.52, "alignment": "straddling (type I), with the lower conduction edge in GeTe and the higher valence edge in GeTe"}, "standard_errors": {}, "definitions": {"valence_offset_eV": "The film's valence edge less the substrate's.", "conduction_offset_eV": "The film's conduction edge less the substrate's.", "work_of_separation_J_per_m2": "The energy to part the interface into two relaxed slabs, with the film still strained.", "shortest_distance_across_A": "The shortest distance between an atom of the substrate and one of the film.", "interface_dipole_eV": "How far joining raises the film's levels against the substrate's, from where a common vacuum level puts them."}, "search": ["the learned potential PET-MAD, with D3's dispersion, relaxed 32 placings, and has a work of separation of 0.43 J/m² for this one", "GeTe ends, before relaxing and in one cell of its face, in GeTe, GeTe at 3.0 Å", "TeO₂ ends, before relaxing and in one cell of its face, in TeO₂, TeO at 0.9 Å, O at 1.2 Å, TeO at 1.7 Å", "TeO₂ is chiral, and the search may have laid it in either hand"], "other_endings": [], "bonding": "shortest distance across 1.93 Å (O–Ge, the film's atom first); contacts within 1.17 times their covalent radii and 0.7 Å of both atoms' shortest: O–Ge 1.1 per nm² at 1.93 Å", "structure": {"cell_A": [[4.204, 8.407, 0.0], [-8.407, 4.204, 0.0], [0.0, 0.0, 56.0]], "symbols": "Ge Te Ge Te Ge Te Ge Te Ge Te Ge Te Ge Te Ge Te Ge Te Ge Te Ge Te Ge Te Ge Te Ge Te Ge Te Ge Te Ge Te Ge Te Ge Te Ge Te Ge Te Ge Te Ge Te Ge Te Ge Te Ge Te Ge Te Ge Te Ge Te Ge Te Ge Te Ge Te Ge Te Ge Te Ge Te Ge Te Ge Te Ge Te Ge Te Ge Te Te O O O Te O O Te O O O Te Te O O O Te O O Te O O O Te Te O O O Te O O Te O O O Te Te O O O Te O O Te O O O Te Te O O O Te O O Te O O O Te Te O O O Te O O Te O O O Te Te O O O Te O O Te O O O Te Te O O O Te O O Te O O O Te Te O O O Te O O Te O O O Te Te O O O Te O O Te O O O Te", "substrate_atoms": 80, "positions_from_the_learned_potential_A": [[-2.1, 6.47, 6.96], [-4.2, 4.08, 6.79], [-4.21, 4.3, 9.62], [-2.1, 6.2, 9.74], [-2.1, 6.31, 12.77], [-4.2, 4.2, 12.77], [-4.2, 4.2, 15.74], [-2.1, 6.31, 15.74], [-2.1, 6.31, 18.71], [-4.2, 4.2, 18.71], [-4.2, 4.2, 21.68], [-2.1, 6.31, 21.68], [-2.06, 6.37, 24.85], [-4.23, 4.14, 24.68], [-4.06, 4.37, 27.48], [-2.14, 6.23, 27.65], [-2.1, 10.68, 6.96], [-4.2, 8.29, 6.79], [-4.21, 8.5, 9.62], [-2.1, 10.41, 9.74], [-2.1, 10.51, 12.77], [-4.2, 8.41, 12.77], [-4.2, 8.41, 15.74], [-2.1, 10.51, 15.74], [-2.1, 10.51, 18.71], [-4.2, 8.41, 18.71], [-4.2, 8.41, 21.68], [-2.1, 10.51, 21.68], [-2.11, 10.64, 24.78], [-4.22, 8.33, 24.66], [-4.06, 8.47, 27.38], [-2.12, 10.41, 27.59], [-6.3, 6.47, 6.96], [-4.2, 12.49, 6.79], [-0.0, 0.09, 9.62], [-6.3, 6.2, 9.74], [-6.31, 6.31, 12.77], [0.0, 0.0, 12.77], [0.0, 0.0, 15.74], [-6.31, 6.31, 15.74], [-6.31, 6.31, 18.71], [0.0, 0.0, 18.71], [0.0, 0.0, 21.68], [-6.31, 6.31, 21.68], [-6.37, 6.44, 24.76], [4.17, 8.34, 24.74], [-0.01, 0.18, 27.6], [-6.35, 6.33, 27.71], [2.1, 6.47, 6.96], [0.0, 4.08, 6.79], [-0.0, 4.3, 9.62], [2.1, 6.2, 9.74], [2.1, 6.31, 12.77], [0.0, 4.2, 12.77], [0.0, 4.2, 15.74], [2.1, 6.31, 15.74], [2.1, 6.31, 18.71], [0.0, 4.2, 18.71], [0.0, 4.2, 21.68], [2.1, 6.31, 21.68], [2.06, 6.33, 24.87], [-0.03, 4.15, 24.62], [0.58, 4.3, 28.83], [2.15, 6.23, 27.68], [-2.1, 2.27, 6.96], [0.0, 8.29, 6.79], [-0.0, 8.5, 9.62], [-2.1, 2.0, 9.74], [-2.1, 2.1, 12.77], [0.0, 8.41, 12.77], [0.0, 8.41, 15.74], [-2.1, 2.1, 15.74], [-2.1, 2.1, 18.71], [0.0, 8.41, 18.71], [0.0, 8.41, 21.68], [-2.1, 2.1, 21.68], [-2.08, 2.25, 24.8], [-0.02, 8.32, 24.74], [0.13, 8.58, 27.52], [-2.14, 2.11, 27.63], [-1.46, 9.7, 49.15], [-2.03, 3.84, 49.12], [-2.58, 11.27, 49.21], [3.12, 7.56, 48.6], [-7.95, 4.44, 48.44], [-0.14, 10.47, 48.03], [-4.68, 4.82, 47.7], [-0.9, 3.59, 47.64], [-0.85, 1.69, 47.62], [-2.62, 3.24, 46.38], [-7.42, 4.0, 46.67], [-4.48, 3.36, 46.42], [-4.24, 11.15, 45.25], [-4.18, 5.0, 45.09], [2.82, 8.22, 45.05], [0.56, 9.75, 44.57], [-1.83, 1.8, 44.23], [-2.84, 11.74, 44.1], [-7.31, 6.04, 43.58], [-3.29, 5.16, 43.44], [-2.53, 3.43, 43.14], [-5.04, 4.33, 42.57], [-1.46, 1.04, 42.55], [-6.93, 4.57, 42.45], [1.78, 8.12, 41.21], [-6.53, 6.14, 41.06], [0.39, 9.39, 41.03], [-1.81, 10.9, 40.53], [-4.21, 2.99, 40.2], [3.19, 8.73, 40.07], [-1.28, 3.03, 39.56], [-5.67, 6.35, 39.41], [-4.91, 4.62, 39.11], [-7.42, 5.52, 38.54], [-3.84, 2.23, 38.53], [-0.9, 1.55, 38.42], [-0.6, 9.31, 37.18], [-0.5, 3.13, 37.04], [-1.99, 10.58, 37.0], [-4.19, 12.09, 36.51], [-6.59, 4.18, 36.18], [0.81, 9.92, 36.05], [-3.66, 4.22, 35.53], [0.33, 3.31, 35.36], [-7.34, 5.78, 35.03], [-1.46, 2.49, 34.49], [-6.18, 3.38, 34.49], [-3.33, 2.76, 34.38], [-3.05, 10.55, 33.19], [-3.06, 4.36, 32.95], [-4.31, 11.92, 33.13], [1.84, 8.5, 32.19], [-0.69, 1.04, 31.99], [-1.77, 11.19, 31.87], [-6.18, 5.62, 31.58], [-2.22, 4.35, 31.26], [-1.94, 2.49, 31.06], [-4.1, 4.12, 30.33], [-0.02, 0.28, 30.42], [-6.03, 4.13, 30.43], [-3.57, 5.5, 49.15], [0.07, 8.05, 49.12], [-4.68, 7.06, 49.21], [1.02, 3.35, 48.6], [-5.85, 8.64, 48.44], [-2.24, 6.27, 48.03], [-2.58, 9.02, 47.7], [1.2, 7.79, 47.64], [1.25, 5.89, 47.62], [-0.51, 7.44, 46.38], [-5.32, 8.2, 46.67], [-2.37, 7.56, 46.42], [-6.34, 6.95, 45.25], [-2.08, 9.21, 45.09], [0.71, 4.02, 45.05], [-1.54, 5.55, 44.57], [0.27, 6.01, 44.23], [-4.94, 7.54, 44.1], [-5.21, 10.24, 43.58], [-1.18, 9.36, 43.44], [-0.43, 7.63, 43.14], [-2.94, 8.53, 42.57], [0.65, 5.25, 42.55], [-4.82, 8.77, 42.45], [-0.32, 3.91, 41.21], [-4.43, 10.35, 41.06], [-1.71, 5.19, 41.03], [-3.91, 6.69, 40.53], [-2.11, 7.2, 40.2], [1.08, 4.52, 40.07], [0.82, 7.23, 39.56], [-3.56, 10.55, 39.41], [-2.81, 8.82, 39.11], [-5.32, 9.72, 38.54], [-1.73, 6.44, 38.53], [1.2, 5.76, 38.42], [-2.7, 5.1, 37.18], [1.6, 7.33, 37.04], [-4.09, 6.38, 37.0], [-6.29, 7.88, 36.51], [-4.49, 8.39, 36.18], [-1.3, 5.71, 36.05], [-1.56, 8.42, 35.53], [2.45, 7.52, 35.37], [-5.23, 9.99, 35.02], [0.65, 6.67, 34.48], [-4.06, 7.61, 34.5], [-1.22, 6.97, 34.38], [-5.15, 6.34, 33.24], [-0.8, 8.58, 32.95], [-6.38, 7.74, 33.1], [-0.4, 4.49, 32.44], [1.28, 5.27, 32.06], [-3.74, 6.91, 32.0], [-4.19, 9.72, 31.56], [0.02, 8.56, 31.26], [0.18, 6.69, 30.97], [-1.96, 8.34, 30.4], [1.65, 4.36, 30.41], [-3.81, 8.2, 30.52]], "relaxed_positions_A": [[-2.1, 6.47, 6.96], [-4.2, 4.08, 6.79], [-4.21, 4.3, 9.62], [-2.1, 6.2, 9.74], [-2.1, 6.31, 12.77], [-4.2, 4.2, 12.77], [-4.2, 4.2, 15.74], [-2.1, 6.31, 15.74], [-2.1, 6.31, 18.71], [-4.2, 4.2, 18.71], [-4.2, 4.2, 21.68], [-2.1, 6.31, 21.68], [-1.94, 6.24, 24.8], [-4.23, 4.2, 24.67], [-3.95, 4.16, 27.45], [-2.12, 6.26, 27.64], [-2.1, 10.68, 6.96], [-4.2, 8.29, 6.79], [-4.21, 8.5, 9.62], [-2.1, 10.41, 9.74], [-2.1, 10.51, 12.77], [-4.2, 8.41, 12.77], [-4.2, 8.41, 15.74], [-2.1, 10.51, 15.74], [-2.1, 10.51, 18.71], [-4.2, 8.41, 18.71], [-4.2, 8.41, 21.68], [-2.1, 10.51, 21.68], [-1.97, 10.52, 24.75], [-4.23, 8.39, 24.67], [-3.98, 8.33, 27.39], [-2.14, 10.48, 27.63], [-6.3, 6.47, 6.96], [-4.2, 12.49, 6.79], [-0.0, 0.09, 9.62], [-6.3, 6.2, 9.74], [-6.31, 6.31, 12.77], [0.0, 0.0, 12.77], [0.0, 0.0, 15.74], [-6.31, 6.31, 15.74], [-6.31, 6.31, 18.71], [0.0, 0.0, 18.71], [0.0, 0.0, 21.68], [-6.31, 6.31, 21.68], [-6.25, 6.3, 24.73], [4.18, 8.4, 24.74], [0.13, -0.02, 27.55], [-6.3, 6.33, 27.83], [2.1, 6.47, 6.96], [0.0, 4.08, 6.79], [-0.0, 4.3, 9.62], [2.1, 6.2, 9.74], [2.1, 6.31, 12.77], [0.0, 4.2, 12.77], [0.0, 4.2, 15.74], [2.1, 6.31, 15.74], [2.1, 6.31, 18.71], [0.0, 4.2, 18.71], [0.0, 4.2, 21.68], [2.1, 6.31, 21.68], [2.16, 6.22, 24.86], [-0.0, 4.19, 24.67], [0.62, 4.27, 28.84], [2.13, 6.34, 27.72], [-2.1, 2.27, 6.96], [0.0, 8.29, 6.79], [-0.0, 8.5, 9.62], [-2.1, 2.0, 9.74], [-2.1, 2.1, 12.77], [0.0, 8.41, 12.77], [0.0, 8.41, 15.74], [-2.1, 2.1, 15.74], [-2.1, 2.1, 18.71], [0.0, 8.41, 18.71], [0.0, 8.41, 21.68], [-2.1, 2.1, 21.68], [-1.94, 2.11, 24.83], [-0.01, 8.4, 24.74], [0.21, 8.45, 27.52], [-2.11, 2.09, 27.65], [-1.48, 9.71, 49.14], [-2.05, 3.85, 49.11], [-2.6, 11.27, 49.2], [3.1, 7.56, 48.6], [-7.97, 4.45, 48.44], [-0.16, 10.48, 48.03], [-4.7, 4.83, 47.69], [-0.92, 3.6, 47.64], [-0.87, 1.69, 47.62], [-2.64, 3.24, 46.37], [-7.44, 4.0, 46.66], [-4.5, 3.37, 46.42], [-4.26, 11.16, 45.25], [-4.2, 5.01, 45.09], [2.8, 8.23, 45.04], [0.54, 9.76, 44.57], [-1.85, 1.81, 44.22], [-2.86, 11.75, 44.09], [-7.33, 6.05, 43.58], [-3.31, 5.17, 43.43], [-2.55, 3.44, 43.13], [-5.06, 4.34, 42.56], [-1.48, 1.05, 42.55], [-6.95, 4.58, 42.44], [1.76, 8.13, 41.2], [-6.55, 6.15, 41.06], [0.37, 9.4, 41.02], [-1.83, 10.9, 40.53], [-4.23, 3.0, 40.2], [3.17, 8.73, 40.07], [-1.3, 3.03, 39.55], [-5.69, 6.36, 39.4], [-4.93, 4.63, 39.11], [-7.44, 5.53, 38.53], [-3.86, 2.24, 38.52], [-0.92, 1.56, 38.42], [-0.62, 9.32, 37.18], [-0.52, 3.14, 37.03], [-2.01, 10.59, 37.0], [-4.21, 12.09, 36.5], [-6.61, 4.19, 36.17], [0.79, 9.92, 36.04], [-3.68, 4.22, 35.53], [0.31, 3.31, 35.35], [-7.37, 5.79, 35.05], [-1.47, 2.5, 34.5], [-6.21, 3.4, 34.5], [-3.33, 2.78, 34.37], [-3.04, 10.55, 33.15], [-3.02, 4.35, 32.98], [-4.34, 11.88, 33.12], [1.83, 8.61, 32.25], [-0.66, 1.05, 32.0], [-1.77, 11.2, 31.87], [-6.15, 5.6, 31.62], [-2.18, 4.37, 31.28], [-1.86, 2.54, 31.06], [-4.06, 4.1, 30.38], [-0.04, 0.3, 30.44], [-5.97, 4.16, 30.4], [-3.59, 5.51, 49.14], [0.05, 8.05, 49.11], [-4.7, 7.07, 49.2], [1.0, 3.36, 48.6], [-5.87, 8.65, 48.44], [-2.26, 6.28, 48.03], [-2.6, 9.03, 47.69], [1.18, 7.8, 47.64], [1.23, 5.9, 47.62], [-0.53, 7.45, 46.37], [-5.34, 8.21, 46.66], [-2.39, 7.57, 46.42], [-6.36, 6.96, 45.25], [-2.1, 9.22, 45.09], [0.69, 4.03, 45.04], [-1.56, 5.56, 44.57], [0.26, 6.01, 44.22], [-4.96, 7.54, 44.09], [-5.23, 10.25, 43.58], [-1.2, 9.37, 43.43], [-0.45, 7.64, 43.13], [-2.96, 8.54, 42.56], [0.63, 5.25, 42.55], [-4.84, 8.78, 42.44], [-0.34, 3.92, 41.2], [-4.45, 10.35, 41.06], [-1.73, 5.2, 41.02], [-3.93, 6.7, 40.53], [-2.12, 7.2, 40.2], [1.06, 4.53, 40.07], [0.8, 7.24, 39.55], [-3.58, 10.56, 39.4], [-2.83, 8.83, 39.11], [-5.34, 9.73, 38.53], [-1.75, 6.44, 38.52], [1.18, 5.77, 38.42], [-2.72, 5.11, 37.18], [1.58, 7.34, 37.03], [-4.11, 6.38, 37.0], [-6.31, 7.89, 36.5], [-4.51, 8.39, 36.17], [-1.32, 5.72, 36.04], [-1.58, 8.43, 35.53], [2.43, 7.52, 35.36], [-5.25, 10.0, 35.05], [0.64, 6.68, 34.49], [-4.08, 7.63, 34.51], [-1.22, 6.99, 34.37], [-5.16, 6.34, 33.24], [-0.78, 8.57, 32.97], [-6.41, 7.72, 33.13], [-0.37, 4.57, 32.46], [1.33, 5.27, 32.06], [-3.76, 6.91, 32.03], [-4.13, 9.71, 31.53], [0.04, 8.57, 31.27], [0.27, 6.72, 30.98], [-1.93, 8.24, 30.46], [1.68, 4.34, 30.45], [-3.78, 8.17, 30.51]], "largest_force_eV_per_A": 0.045}, "notes_on_the_results": {"warnings": ["The slab of TeO₂ carries a field, by which its levels are put 0.22 eV higher at the interface than in its middle. The values are less sure for that.", "The joined cell has rearranged, moving an atom of Ge in GeTe by 1.4 Å, and another search could end elsewhere."]}, "run_times": ["structure search with the learned potential PET-MAD and D3 (200 atoms): 575 s on 16 vCPUs (AMD EPYC).", "r²SCAN+rVV10 potentials and edges of a bulk crystal in our DFT code, 2 runs (2 to 12 atoms): 3 to 5 s each on 16 vCPUs (AMD EPYC).", "HSE06 band edges of a bulk crystal in our DFT code, 2 runs (2 to 12 atoms): 5 to 10 s each on 16 vCPUs (AMD EPYC).", "r²SCAN+rVV10 relaxation of a slab in our DFT code, 3 runs (80 to 200 atoms): 94 to 903 s each on 16 vCPUs (AMD EPYC).", "r²SCAN+rVV10 single point of a slab in our DFT code, 3 runs (80 to 200 atoms): 34 to 179 s each on 16 vCPUs (AMD EPYC, Intel Xeon)."]}